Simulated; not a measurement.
{"material": "R-3c Ti₂O₃(01-12) on F-43m GaP(110)", "family": "metals on semiconductors and insulators", "design": {"substrate": "GaP", "film": "Ti2O3", "fit": 1}, "method": "One abrupt interface between two stoichiometric slabs in vacuum, at 0 K, with the film strained to the substrate. Indices are on the axes of each space group's standard setting. Each crystal was relaxed beforehand in r²SCAN+rVV10 in VASP. The learned potential PET-MAD ranked its faces and endings, and with D3 chose the arrangement, and but for magnetic metals and some other magnets set the film's thinning and inner displacements and each slab's far face, which DFT holds as they are. r²SCAN+rVV10 in our DFT code (PAW, 480 eV, dipole correction) relaxed up to 6 Å on each side of the interface, and the same atoms of each slab alone, for up to three pairs of endings. The values are those of the pair with the highest work of separation less the cost of its two cuts, which is the potential's less what the bare slabs gain in DFT. Band edges are those of the unstrained bulk crystals in HSE06, plus any spin–orbit shift from r²SCAN in VASP, lined up by the atoms' potentials in each slab's middle, and followed to the interface along any field there.", "check_against_measurements": {"summary": "The barriers were compared with published measurements on 249 pairs, whatever face was measured and with a pair's two barriers related by its measured gap, and were 0.45 eV off for electrons and 0.53 for holes (root mean square), with the largest misses on wide gaps. Their differences between two substrates under one metal beat predicting none, though for electrons only narrowly without the gaps of over 5 eV, but those between two metals on one substrate didn't: they were 0.44 eV off against 0.38, though 70% of those measured at 0.2 eV or more had the right sign. The works were compared with those of 62 pairs, mostly from liquid drops on ceramics or glass and then raised by 28% (the median by which the solid metals' calculated surface energies exceed their liquids' measured surface tensions), and were 0.76 J/m² too high on average, most of all on nitrides, SiC and diamond, and their differences were worse than predicting none (1.04 against 0.54 J/m²). The dipole is unchecked. Where two metals' barriers were calculated to differ by 0.65 eV or more, the measured difference was typically a third of that, so a ranking of metals is the calculation's, and may not hold in real contacts. The 25 electron barriers that were calculated at 0.6 eV or less, with 1.5 eV or more for holes, were 0.5 eV too low on average. About a fifth of the library was added after this comparison: most of its magnets, ordered alloys and semimetals, every crystal of over 24 atoms, and those with Pr, Nd or a noble gas. Eleven electron barriers with those metals, seven of them Cr's, were then 0.77 eV off, or 0.43 without Cr on BN, which was 2.2 eV too low. Three more were stopped unfinished.", "properties": {"electron barrier": {"bar": "missed, with an error in a change of substrate of 0.63 eV, against a bar of 0.40 and 1.31 for predicting no change", "least_change_taken_as_resolved": "0.65 eV"}, "hole barrier": {"bar": "missed, with an error in a change of substrate of 0.80 eV, against a bar of 0.40 and 1.71 for predicting no change", "least_change_taken_as_resolved": "0.8 eV"}}, "failed": {"a barrier's change between two metals on one substrate": "an error of 0.44 eV, against a bar of 0.40 and 0.38 for predicting no change", "work of separation": "an error in a change of 1.04 J/m², against a bar of 0.45 and 0.54 for predicting no change"}}, "known_limit": "Against measurements of liquid metals on crystals with a gap, this method's works of separation did worse than predicting no change. They are those of ideal, clean faces, and can be many times the measured ones, above all on diamond, SiC and nitrides. Our DFT code often warns that a k-mesh, which is shifted off Γ, lacks the crystal's symmetry. For 107 bulk crystals with that warning, the HSE06 gaps were within 0.1 eV of VASP's. Its effect on the slabs is untested.", "warnings": ["Nothing tests how far the two crystals would react in time, or whether this interface could be grown. Other faces, endings or oxygen contents can give very different values."], "substrate": {"formula": "GaP", "space_group": "F-43m", "lattice_lengths_A": [5.434, 5.434, 5.434], "face": "(110)", "cells_in_the_ending": 1, "outer_planes_before_relaxing": "GaP, GaP at 1.9 Å", "on_the_relaxed_bare_face": "each element's outermost atom lies at a depth of 0.0 Å for P and 0.6 Å for Ga", "hse06_gap_eV": 2.21, "r2scan_rvv10_gap_without_spin_orbit_coupling_eV": 1.79, "spin_orbit_coupling_included": true, "bare_ionisation_energy_eV": 5.75, "bare_electron_affinity_eV": 3.53}, "film": {"formula": "Ti2O3", "space_group": "R-3c", "lattice_lengths_A": [5.09, 5.09, 13.769], "face": "(01-12)", "cells_in_the_ending": 1, "outer_planes_before_relaxing": "O₂, Ti₂ at 0.5 Å, O₂ at 1.2 Å, Ti₂ at 1.9 Å", "on_the_relaxed_bare_face": "each element's outermost atom lies at a depth of 0.0 Å for O and 0.5 Å for Ti", "note": "The lattice lengths are the unstrained crystal's, and the bare levels the strained film's.", "bare_work_function_eV": 2.92}, "fit": "3 cells of Ti₂O₃(01-12) on 4 of GaP(110), with [01-1-1] along [001], in 83.5 Å² and 200 atoms; the film is strained by +0.7% and −0.3% in the plane and −0.1% along its normal", "values": {"electron_barrier_eV": 1.39, "hole_barrier_eV": 0.82, "work_of_separation_J_per_m2": 0.81, "shortest_distance_across_A": 2.15, "interface_dipole_eV": -2.0}, "standard_errors": {}, "definitions": {"electron_barrier_eV": "The substrate's conduction edge less the Fermi level.", "hole_barrier_eV": "The Fermi level less the substrate's valence edge.", "work_of_separation_J_per_m2": "The energy to part the interface into two relaxed slabs, with the film still strained.", "shortest_distance_across_A": "The shortest distance between an atom of the substrate and one of the film.", "interface_dipole_eV": "How far joining raises the film's levels against the substrate's, from where a common vacuum level puts them."}, "search": ["the learned potential PET-MAD, with D3's dispersion, relaxed 32 placings, and has a work of separation of 0.86 J/m² for this one", "GaP ends, before relaxing and in one cell of its face, in GaP, GaP at 1.9 Å", "Ti₂O₃ ends, before relaxing and in one cell of its face, in O₂, Ti₂ at 0.5 Å, O₂ at 1.2 Å, Ti₂ at 1.9 Å"], "other_endings": [], "bonding": "shortest distance across 2.15 Å (O–Ga, the film's atom first); contacts within 1.17 times their covalent radii and 0.7 Å of both atoms' shortest: O–Ga 1.2 per nm² at 2.15 Å, Ti–P 4.8 per nm² at 2.46–2.82 Å, Ti–Ga 3.6 per nm² at 2.69–3.18 Å", "structure": {"cell_A": [[0.0, 5.434, 0.0], [-15.371, 0.0, 0.0], [0.0, 0.0, 46.08]], "symbols": "Ga P Ga P Ga P Ga P Ga P Ga P Ga P Ga P Ga P Ga P Ga P Ga P Ga P Ga P Ga P Ga P Ga P Ga P Ga P Ga P Ga P Ga P Ga P Ga P Ga P Ga P Ga P Ga P Ga P Ga P Ga P Ga P Ga P Ga P Ga P Ga P Ga P Ga P Ga P Ga P O O Ti Ti O O Ti Ti O O O O Ti Ti O O Ti Ti O O O O Ti Ti O O Ti Ti O O O O Ti Ti O O Ti Ti O O O O Ti Ti O O Ti Ti O O O O Ti Ti O O Ti Ti O O O O Ti Ti O O Ti Ti O O O O Ti Ti O O Ti Ti O O O O Ti Ti O O Ti Ti O O O O Ti Ti O O Ti Ti O O O O Ti Ti O O Ti Ti O O O O Ti Ti O O Ti Ti O O", "substrate_atoms": 80, "positions_from_the_learned_potential_A": [[-9.61, 2.34, 7.12], [-11.53, 1.2, 6.52], [-11.53, 0.0, 8.57], [-9.61, 4.08, 8.66], [-9.61, 2.7, 10.59], [-11.53, 1.34, 10.55], [-11.53, 0.0, 12.49], [-9.61, 4.08, 12.49], [-9.61, 2.72, 14.41], [-11.53, 1.36, 14.41], [-11.53, 0.0, 16.33], [-9.61, 4.08, 16.33], [-9.61, 2.72, 18.25], [-11.53, 1.36, 18.25], [-11.53, 5.42, 20.18], [-9.62, 4.05, 20.18], [-9.58, 2.68, 22.11], [-11.52, 1.32, 22.1], [-11.56, 0.07, 24.12], [-9.5, 4.14, 23.94], [-5.77, 2.34, 7.12], [-7.69, 1.2, 6.52], [-7.69, 0.0, 8.57], [-5.77, 4.08, 8.66], [-5.76, 2.7, 10.59], [-7.69, 1.34, 10.55], [-7.69, 0.0, 12.49], [-5.76, 4.08, 12.49], [-5.76, 2.72, 14.41], [-7.69, 1.36, 14.41], [-7.69, 0.0, 16.33], [-5.76, 4.08, 16.33], [-5.76, 2.72, 18.25], [-7.69, 1.36, 18.25], [-7.72, 5.43, 20.16], [-5.78, 4.1, 20.12], [-5.83, 2.71, 21.99], [-7.68, 1.31, 22.09], [-7.56, 0.15, 24.16], [-5.68, 4.04, 23.87], [-1.93, 2.34, 7.12], [-3.85, 1.2, 6.52], [-3.84, 0.0, 8.57], [-1.92, 4.08, 8.66], [-1.92, 2.7, 10.59], [-3.84, 1.34, 10.55], [-3.84, 0.0, 12.49], [-1.92, 4.08, 12.49], [-1.92, 2.72, 14.41], [-3.84, 1.36, 14.41], [-3.84, 0.0, 16.33], [-1.92, 4.08, 16.33], [-1.92, 2.72, 18.25], [-3.84, 1.36, 18.25], [-3.82, 5.39, 20.08], [-1.88, 4.07, 20.18], [-1.89, 2.75, 22.13], [-3.83, 1.49, 21.87], [-3.86, 5.23, 23.31], [-2.13, 4.03, 24.14], [-13.46, 2.34, 7.12], [-0.01, 1.2, 6.52], [-0.0, 0.0, 8.57], [-13.45, 4.08, 8.66], [-13.45, 2.7, 10.59], [-0.0, 1.34, 10.55], [0.0, 0.0, 12.49], [-13.45, 4.08, 12.49], [-13.45, 2.72, 14.41], [0.0, 1.36, 14.41], [0.0, 0.0, 16.33], [-13.45, 4.08, 16.33], [-13.45, 2.72, 18.25], [0.0, 1.36, 18.25], [-15.35, 0.02, 20.21], [-13.46, 4.05, 20.22], [-13.44, 2.66, 22.16], [-0.02, 1.32, 22.24], [-15.37, 5.14, 24.01], [-13.42, 3.9, 24.15], [-2.45, 2.86, 39.56], [-3.33, 0.14, 39.55], [-14.23, 1.84, 39.0], [-1.8, 4.56, 38.99], [-0.62, 0.69, 38.52], [-0.03, 3.41, 38.52], [-1.62, 2.27, 37.78], [-4.16, 4.99, 37.78], [-3.36, 1.37, 37.2], [-2.42, 4.09, 37.2], [-15.23, 4.9, 35.88], [-0.81, 2.18, 35.88], [-1.58, 4.01, 35.38], [-4.2, 1.29, 35.38], [-3.22, 2.91, 34.71], [-2.57, 0.2, 34.71], [-14.42, 4.53, 34.01], [-1.61, 1.82, 34.0], [-0.8, 3.66, 33.54], [-15.23, 0.94, 33.54], [-2.42, 1.82, 32.16], [-3.36, 4.53, 32.17], [-4.17, 0.94, 31.7], [-1.61, 3.66, 31.7], [-0.66, 5.28, 31.0], [-0.01, 2.57, 30.99], [-1.62, 1.47, 30.33], [-4.16, 4.18, 30.31], [-3.37, 0.59, 29.81], [-2.41, 3.31, 29.81], [-15.21, 4.15, 28.42], [-0.84, 1.41, 28.5], [-1.64, 3.27, 27.92], [-14.45, 0.54, 27.89], [-3.22, 2.19, 27.12], [-2.64, 4.86, 27.18], [-14.39, 3.74, 26.53], [-1.5, 1.05, 26.69], [-0.62, 2.74, 26.28], [-15.28, 0.09, 26.03], [-7.58, 2.86, 39.56], [-8.45, 0.14, 39.55], [-3.98, 1.84, 39.0], [-6.92, 4.56, 38.99], [-5.75, 0.69, 38.52], [-5.16, 3.41, 38.52], [-6.75, 2.27, 37.78], [-9.28, 4.99, 37.78], [-8.49, 1.37, 37.2], [-7.54, 4.09, 37.2], [-4.98, 4.9, 35.88], [-5.93, 2.18, 35.88], [-6.71, 4.01, 35.38], [-9.32, 1.29, 35.38], [-8.34, 2.91, 34.71], [-7.69, 0.2, 34.71], [-4.17, 4.53, 34.01], [-6.73, 1.82, 34.0], [-5.92, 3.66, 33.54], [-4.98, 0.94, 33.54], [-7.54, 1.82, 32.16], [-8.49, 4.53, 32.17], [-9.3, 0.94, 31.7], [-6.74, 3.66, 31.7], [-5.77, 5.27, 31.05], [-5.12, 2.57, 31.02], [-6.71, 1.45, 30.34], [-9.3, 4.14, 30.34], [-8.46, 0.55, 29.87], [-7.54, 3.28, 29.84], [-5.03, 4.23, 28.57], [-5.92, 1.44, 28.54], [-6.63, 3.33, 28.05], [-4.18, 0.57, 27.96], [-8.27, 2.2, 27.24], [-7.69, 4.86, 27.34], [-4.19, 3.75, 26.01], [-6.64, 1.02, 26.57], [-5.8, 2.75, 26.36], [-5.01, 0.05, 26.25], [-12.7, 2.86, 39.56], [-13.57, 0.14, 39.55], [-9.11, 1.84, 39.0], [-12.05, 4.56, 38.99], [-10.87, 0.69, 38.52], [-10.28, 3.41, 38.52], [-11.87, 2.27, 37.78], [-14.41, 4.99, 37.78], [-13.61, 1.37, 37.2], [-12.67, 4.09, 37.2], [-10.1, 4.9, 35.88], [-11.05, 2.18, 35.88], [-11.83, 4.01, 35.38], [-14.45, 1.29, 35.38], [-13.46, 2.91, 34.71], [-12.82, 0.2, 34.71], [-9.3, 4.53, 34.01], [-11.86, 1.82, 34.0], [-11.05, 3.66, 33.54], [-10.11, 0.94, 33.54], [-12.67, 1.82, 32.16], [-13.61, 4.53, 32.17], [-14.42, 0.94, 31.7], [-11.86, 3.66, 31.7], [-10.9, 5.28, 31.04], [-10.26, 2.55, 31.03], [-11.89, 1.44, 30.32], [-14.42, 4.21, 30.28], [-13.63, 0.59, 29.81], [-12.66, 3.31, 29.83], [-10.08, 4.19, 28.58], [-10.96, 1.46, 28.56], [-11.76, 3.31, 28.05], [-9.24, 0.64, 28.05], [-13.35, 2.15, 27.23], [-12.77, 4.88, 27.3], [-9.29, 3.75, 26.31], [-11.74, 1.04, 26.62], [-10.87, 2.79, 26.34], [-10.06, 0.06, 26.44]], "relaxed_positions_A": [[-9.61, 2.34, 7.12], [-11.53, 1.2, 6.52], [-11.53, 0.0, 8.57], [-9.61, 4.08, 8.66], [-9.61, 2.7, 10.59], [-11.53, 1.34, 10.55], [-11.53, 0.0, 12.49], [-9.61, 4.08, 12.49], [-9.61, 2.72, 14.41], [-11.53, 1.36, 14.41], [-11.53, 0.0, 16.33], [-9.61, 4.08, 16.33], [-9.61, 2.72, 18.25], [-11.53, 1.36, 18.25], [-11.53, 5.43, 20.19], [-9.62, 4.05, 20.2], [-9.58, 2.71, 22.16], [-11.51, 1.33, 22.12], [-11.49, 0.05, 24.12], [-9.46, 4.14, 24.01], [-5.77, 2.34, 7.12], [-7.69, 1.2, 6.52], [-7.69, 0.0, 8.57], [-5.77, 4.08, 8.66], [-5.76, 2.7, 10.59], [-7.69, 1.34, 10.55], [-7.69, 0.0, 12.49], [-5.76, 4.08, 12.49], [-5.76, 2.72, 14.41], [-7.69, 1.36, 14.41], [-7.69, 0.0, 16.33], [-5.76, 4.08, 16.33], [-5.76, 2.72, 18.25], [-7.69, 1.36, 18.25], [-7.72, 5.44, 20.17], [-5.78, 4.11, 20.12], [-5.83, 2.72, 22.0], [-7.68, 1.32, 22.09], [-7.54, 0.18, 24.17], [-5.66, 4.01, 23.91], [-1.93, 2.34, 7.12], [-3.85, 1.2, 6.52], [-3.84, 0.0, 8.57], [-1.92, 4.08, 8.66], [-1.92, 2.7, 10.59], [-3.84, 1.34, 10.55], [-3.84, 0.0, 12.49], [-1.92, 4.08, 12.49], [-1.92, 2.72, 14.41], [-3.84, 1.36, 14.41], [-3.84, 0.0, 16.33], [-1.92, 4.08, 16.33], [-1.92, 2.72, 18.25], [-3.84, 1.36, 18.25], [-3.82, 5.39, 20.09], [-1.88, 4.08, 20.18], [-1.9, 2.77, 22.14], [-3.84, 1.51, 21.87], [-3.9, 5.25, 23.3], [-2.16, 4.06, 24.17], [-13.46, 2.34, 7.12], [-0.01, 1.2, 6.52], [-0.0, 0.0, 8.57], [-13.45, 4.08, 8.66], [-13.45, 2.7, 10.59], [-0.0, 1.34, 10.55], [0.0, 0.0, 12.49], [-13.45, 4.08, 12.49], [-13.45, 2.72, 14.41], [0.0, 1.36, 14.41], [0.0, 0.0, 16.33], [-13.45, 4.08, 16.33], [-13.45, 2.72, 18.25], [0.0, 1.36, 18.25], [-15.35, 0.03, 20.21], [-13.46, 4.05, 20.23], [-13.42, 2.67, 22.18], [-0.03, 1.34, 22.24], [-15.39, 5.14, 24.0], [-13.43, 3.92, 24.18], [-2.44, 2.76, 39.58], [-3.31, 0.04, 39.57], [-14.21, 1.75, 39.02], [-1.78, 4.46, 39.01], [-0.6, 0.6, 38.54], [-0.01, 3.31, 38.54], [-1.6, 2.18, 37.8], [-4.14, 4.9, 37.8], [-3.35, 1.28, 37.22], [-2.4, 3.99, 37.22], [-15.21, 4.8, 35.9], [-0.79, 2.09, 35.9], [-1.56, 3.91, 35.4], [-4.18, 1.2, 35.4], [-3.2, 2.82, 34.73], [-2.55, 0.1, 34.73], [-14.4, 4.44, 34.03], [-1.59, 1.72, 34.02], [-0.78, 3.56, 33.56], [-15.21, 0.85, 33.56], [-2.4, 1.72, 32.18], [-3.34, 4.44, 32.19], [-4.15, 0.85, 31.72], [-1.59, 3.57, 31.72], [-0.64, 5.18, 31.02], [0.01, 2.46, 31.01], [-1.62, 1.36, 30.33], [-4.15, 4.07, 30.3], [-3.36, 0.48, 29.84], [-2.41, 3.2, 29.84], [-15.23, 4.06, 28.47], [-0.82, 1.33, 28.5], [-1.62, 3.17, 27.94], [-14.41, 0.43, 27.95], [-3.22, 2.05, 27.16], [-2.62, 4.77, 27.22], [-14.43, 3.64, 26.55], [-1.52, 0.99, 26.69], [-0.67, 2.68, 26.23], [-15.27, 0.02, 26.12], [-7.56, 2.76, 39.58], [-8.43, 0.04, 39.57], [-3.96, 1.75, 39.02], [-6.9, 4.46, 39.01], [-5.73, 0.6, 38.54], [-5.14, 3.31, 38.54], [-6.73, 2.18, 37.8], [-9.26, 4.9, 37.8], [-8.47, 1.28, 37.22], [-7.52, 3.99, 37.22], [-4.96, 4.8, 35.9], [-5.91, 2.09, 35.9], [-6.69, 3.91, 35.4], [-9.3, 1.2, 35.4], [-8.32, 2.82, 34.73], [-7.67, 0.1, 34.73], [-4.15, 4.44, 34.03], [-6.71, 1.72, 34.02], [-5.91, 3.56, 33.56], [-4.96, 0.85, 33.56], [-7.52, 1.72, 32.18], [-8.47, 4.44, 32.19], [-9.28, 0.85, 31.72], [-6.72, 3.57, 31.72], [-5.75, 5.18, 31.06], [-5.11, 2.47, 31.04], [-6.7, 1.34, 30.34], [-9.28, 4.05, 30.33], [-8.44, 0.45, 29.88], [-7.53, 3.18, 29.87], [-5.0, 4.14, 28.57], [-5.91, 1.39, 28.57], [-6.66, 3.25, 28.05], [-4.19, 0.49, 27.95], [-8.29, 2.13, 27.31], [-7.67, 4.81, 27.34], [-4.21, 3.73, 26.08], [-6.67, 0.95, 26.6], [-5.78, 2.71, 26.41], [-5.03, 0.01, 26.22], [-12.68, 2.76, 39.58], [-13.55, 0.04, 39.57], [-9.09, 1.75, 39.02], [-12.03, 4.46, 39.01], [-10.85, 0.6, 38.54], [-10.26, 3.31, 38.54], [-11.85, 2.18, 37.8], [-14.39, 4.9, 37.8], [-13.59, 1.28, 37.22], [-12.65, 3.99, 37.22], [-10.08, 4.8, 35.9], [-11.03, 2.09, 35.9], [-11.81, 3.91, 35.4], [-14.43, 1.2, 35.4], [-13.44, 2.82, 34.73], [-12.8, 0.1, 34.73], [-9.28, 4.44, 34.03], [-11.84, 1.72, 34.02], [-11.03, 3.56, 33.56], [-10.09, 0.85, 33.56], [-12.65, 1.72, 32.18], [-13.59, 4.44, 32.19], [-14.4, 0.85, 31.72], [-11.84, 3.57, 31.72], [-10.88, 5.18, 31.05], [-10.24, 2.45, 31.04], [-11.86, 1.34, 30.33], [-14.4, 4.08, 30.3], [-13.61, 0.49, 29.84], [-12.65, 3.2, 29.86], [-10.08, 4.1, 28.58], [-11.0, 1.38, 28.54], [-11.8, 3.23, 28.03], [-9.27, 0.56, 28.06], [-13.41, 2.07, 27.29], [-12.79, 4.79, 27.32], [-9.36, 3.63, 26.42], [-11.79, 0.98, 26.64], [-10.94, 2.7, 26.28], [-10.07, -0.01, 26.45]], "largest_force_eV_per_A": 0.057}, "run_times": ["structure search with the learned potential PET-MAD and D3 (200 atoms): 349 s on 16 vCPUs (AMD EPYC).", "r²SCAN+rVV10 potentials and edges of a bulk crystal in our DFT code (2 atoms): 3 s on 16 vCPUs (AMD EPYC).", "HSE06 band edges of a bulk crystal in our DFT code (2 atoms): 8 s on 16 vCPUs (Intel Xeon).", "r²SCAN+rVV10 relaxation of a slab in our DFT code, 3 runs (80 to 200 atoms): 59 to 1,138 s each on 16 vCPUs (AMD EPYC).", "r²SCAN+rVV10 single point of a slab in our DFT code, 3 runs (80 to 200 atoms): 41 to 403 s each on 16 vCPUs (AMD EPYC)."]}